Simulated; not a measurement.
{"reaction": "IrCl(CO)3 + SiH2Cl2 → Ir(SiHCl2)(CO)3 + HCl", "what": "Silylation in the gas: the SiHCl2 of SiH2Cl2 takes the place of Cl on Ir, and that leaves with its H.", "about": "One reaction of two uncharged molecules in the gas. The first is a precursor for atomic layer or chemical vapour deposition, a fragment of one or the product of its earlier exchanges, and the other a co-reactant, etchant, by-product or radical that it may meet. Such reactions run where doses overlap, and are only analogues of those on a surface. The reaction was listed by rule, so the same pair may react faster in another way, and its molecules may never have been made. Each is taken as a monomer, though some, such as BH3 and many of Al's, dimerise. Formulas show which atoms are joined, and no multiple bonds.", "method": {"program": "PySCF 2.15.1, in Gaussian basis sets with density fitting. Elements beyond Kr have scalar-relativistic core potentials, and lighter ones no relativity.", "search": "The learned potential OrbMol-v2 searched each molecule's shapes, conformers and spins. It sought the path from random guesses with the bonds half made, and by drawing the free molecules together, and followed each saddle down on both sides. Isomers of one complex are taken to interconvert freely.", "structures": "The lowest few forms of each molecule and the lowest path's saddles were relaxed in ωB97X-D3(BJ), in def2-TZVP with def2-SVP on C and H. So were that path's intermediates, and the reactants' complex and the deepest one where the potential binds them by over 34 kJ/mol, in one whole spin. That functional also gave the harmonic vibrations (by finite differences), the dipoles, the Mayer bond orders and the Hirshfeld charges, whose free atoms are spherical, spin-restricted Hartree–Fock ones.", "energies": "Single points on those structures in def2-TZVPD, with no counterpoise correction. ωB97M-V is the main method, and each molecule has the spin that is lowest in it. Open shells are unrestricted, and so is a singlet saddle, pair's complex or molecule with a partly filled d shell, where ωB97X-D3(BJ) finds that lower. Those states were tested for stability only in that functional, from which the others start. The d⁰ molecules of Cr, Ru and Os were tested too, unless a doubt says otherwise, but are taken as open shells only where all four functionals prefer that by 8 kJ/mol or more, since exact exchange favours it. Other singlet molecules are restricted and untested. r²SCAN has no exact exchange, and usually puts barriers too low. Spin–orbit coupling is left out, but for the levels of free O, OH and halogen atoms, which are from separate first-order PBE0 runs in our DFT code.", "CCSD(T)": "On restricted Hartree–Fock orbitals with a frozen core, in def2-TZVPP, plus MP2's change on going to def2-QZVPP. It isn't extrapolated to a complete basis. Transition metals' outer s and p shells, and the d shells of Ga to Br and In to I, are correlated in these valence bases with no counterpoise correction, which overbinds their saddles and complexes (by up to 26 kJ/mol, or 39%, in a few tests in MP2).", "thermal_terms": "Ideal gases at 1 bar, of rigid rotors with unscaled harmonic vibrations, each in one conformer. The entropy of modes under about 100 cm⁻¹ is damped by Grimme's formula. All the methods share these terms.", "rates": "Transition-state theory from the free reactants over each saddle, with Eckart's tunnelling. That is in series with their meeting, as hard spheres 5 Å across, and with the products' parting, by detailed balance with such a meeting (or for a single product, with its falling apart at kT/h). They're forward rates, in the limit of high pressure, with any complex in a steady state. An error of 10 kJ/mol changes one eightfold at 300 °C. The shared entropies' error can be tenfold too, and isn't in the spread."}, "known_errors": ["Against measurements on small molecules, ωB97M-V missed three of our five marks. Its reaction enthalpies are off by 7 kJ/mol on average (8%) in 27 cases with no transition metal, which passed, and by 20 (24%) in 14 with one, which missed. Its 16 rates of abstraction are off threefold on average, which passed. Its 12 other rates are off twentyfold, and their changes between like cases by 106%, which missed. The worst are its only two of transition metals: Ti(NMe2)4 with NH3 is ten million times too slow, for no known reason, and Fe(CO)4 with H2, which changes spin, 20,000 times too fast. Its 20 activation energies are off by 7 kJ/mol (42%), which missed. In that order CCSD(T), which lacks that Ti case, is off by 6%, 16%, elevenfold, eightfold and 21%. Four more cases have no calculated rate. Nearly all the rates are of silanes and germanes, and none is of Mo, W, Ru, Rh or Ir, nor of an exchange between centres, a silylation, an addition to an oxo or a transfer of O.", "In 47 random cases with a rate, most of them small, a separate search from other random starts gave one over ten times higher in 1 (2%), by 300,000 times, and over ten times lower in 2.", "DFT refines only the potential's lowest saddle for a stage, unless that fails. "], "molecules": {"IrCl(CO)3": {"spin": "singlet", "reacting_bonds": ["Ir–Cl 2.33 Å, order 0.75"], "charges_e": ["Ir -0.00"], "dipole_D": 2.78, "symmetry_number": 2}, "SiH2Cl2": {"spin": "singlet", "reacting_bonds": ["H–Si 1.47 Å, order 0.94"], "dipole_D": 1.23, "symmetry_number": 2}, "Ir(SiHCl2)(CO)3": {"spin": "singlet", "reacting_bonds": ["Ir–Si 2.41 Å, order 0.74"], "charges_e": ["Ir -0.10"], "dipole_D": 3.42, "symmetry_number": 1}, "HCl": {"spin": "singlet", "reacting_bonds": ["H–Cl 1.28 Å, order 0.99"], "dipole_D": 1.26, "symmetry_number": 1}}, "reaction_enthalpy_at_298_K_kJ_mol": {"ωB97M-V": 20.5, "PW6B95-D3(BJ)": 22.0, "PBE0-D3(BJ)": 15.3, "r²SCAN-D4": 24.5, "CCSD(T)": 22.2, "range": "9.2 kJ/mol, 44% of their mean size", "signs": "agree"}, "of_which_zero_point_kJ_mol": -6.0, "reaction_entropy_at_298_K_J_mol_K": -16.7, "ωB97M-V_reaction_free_energy_at_1_bar_kJ_mol": {"100 °C": 27.4, "200 °C": 29.9, "300 °C": 32.4, "400 °C": 34.8}, "paths": [{"whole_spin": "singlet", "tries": 192, "path": "The lowest found. A lower one may exist.", "stages": [{"saddle_between": "the reactants' complex and an intermediate that of the reacting bonds has only the old Ir–Cl and the new Ir–Si, by descents in DFT", "imaginary_mode_cm-1": "71i", "enthalpy_over_the_free_reactants_at_298_K_kJ_mol": {"ωB97M-V": 15.1, "PW6B95-D3(BJ)": 20.1, "PBE0-D3(BJ)": 8.3, "r²SCAN-D4": 9.6, "CCSD(T)": 17.4, "range": "11.8 kJ/mol, 84% of their mean size", "signs": "agree"}, "of_which_zero_point_kJ_mol": 1.7, "entropy_at_298_K_J_mol_K": -173.5, "parting": ["Ir–Cl 2.37 Å, order 0.71", "H–Si 1.54 Å, order 0.81"], "forming": ["Ir–Si 2.85 Å, order 0.14", "H–Cl 2.94 Å, order 0.00"], "other_bonds_between_the_two": ["Ir–H 1.89 Å, order 0.14"], "charge_on_the_first_reactants_atoms_e": 0.0, "structure_Å": "Ir 0.00 0.00 0.00; C -0.82 -1.44 0.90; O -1.32 -2.30 1.45; C 1.57 -0.09 1.12; O 2.54 -0.14 1.71; C -0.69 -0.54 -1.75; O -1.00 -0.85 -2.79; Cl 1.07 1.78 -1.14; Cl -1.28 1.11 3.38; Si -0.88 2.14 1.66; H -1.33 1.25 0.48; H 0.46 2.71 1.72; Cl -2.21 3.67 1.47"}, {"saddle_between": "an intermediate that of the reacting bonds has only the old Ir–Cl and the new Ir–Si and the products' complex, by descents in DFT", "imaginary_mode_cm-1": "594i", "enthalpy_over_the_free_reactants_at_298_K_kJ_mol": {"ωB97M-V": 45.0, "PW6B95-D3(BJ)": 53.8, "PBE0-D3(BJ)": 33.4, "r²SCAN-D4": 31.1, "CCSD(T)": 50.1, "range": "22.7 kJ/mol, 53% of their mean size", "signs": "agree"}, "of_which_zero_point_kJ_mol": -7.1, "entropy_at_298_K_J_mol_K": -166.4, "parting": ["Ir–Cl 2.59 Å, order 0.35", "H–Si 3.74 Å, order 0.00"], "forming": ["Ir–Si 2.32 Å, order 0.88", "H–Cl 1.48 Å, order 0.57"], "other_bonds_between_the_two": ["Ir–H 1.83 Å, order 0.30"], "charge_on_the_first_reactants_atoms_e": 0.04, "structure_Å": "Ir 0.00 0.00 0.00; C -0.33 -1.40 1.38; O -0.52 -2.21 2.15; C 1.91 0.22 -0.12; O 3.04 0.35 -0.21; C -1.73 0.33 -0.81; O -2.74 0.53 -1.30; Cl -0.18 2.23 1.30; Cl 0.15 -0.73 -3.59; Si 0.28 -1.54 -1.71; H 0.08 1.83 -0.10; H 1.58 -2.25 -1.67; Cl -1.17 -3.00 -1.61"}], "lowest_complexes_found": [{"what": "an intermediate that of the reacting bonds has only the old Ir–Cl and the new Ir–Si", "enthalpy_over_the_free_reactants_at_298_K_kJ_mol": {"ωB97M-V": -81.9, "PW6B95-D3(BJ)": -58.9, "PBE0-D3(BJ)": -74.1, "r²SCAN-D4": -67.2, "range": "23.0 kJ/mol, 33% of their mean size", "signs": "agree"}, "entropy_at_298_K_J_mol_K": -174.0, "parting": ["Ir–Cl 2.43 Å, order 0.65", "H–Si 2.78 Å, order 0.04"], "forming": ["Ir–Si 2.34 Å, order 0.80", "H–Cl 2.90 Å, order 0.00"], "other_bonds_between_the_two": ["Ir–H 1.61 Å, order 0.77", "Cl–Si 4.78 Å, order 0.12"], "charge_on_the_first_reactants_atoms_e": 0.16}]}], "rates": {"°C": [100, 200, 300, 400], "log10_rate_constant_cm3_per_molecule_and_s": {"ωB97M-V": [-21.4, -20.0, -19.1, -18.4], "PW6B95-D3(BJ)": [-22.7, -21.0, -19.9, -19.1], "PBE0-D3(BJ)": [-19.8, -18.8, -18.0, -17.5], "r²SCAN-D4": [-19.5, -18.5, -17.8, -17.4], "CCSD(T)": [-22.1, -20.6, -19.6, -18.8], "range": [3.2, 2.5, 2.1, 1.7]}, "ωB97M-V_log10_chance_per_collision": [-11.8, -10.5, -9.6, -9.0], "ωB97M-V_limited_at_300_°C_by": "a saddle", "ωB97M-V_tunnelling_factor_at_the_highest_saddle": [1.3, 1.2, 1.1, 1.1]}, "run_times": ["search over shapes, conformers and spins, with the learned potential OrbMol-v2, 4 runs (2 to 11 atoms): 10 to 61 s each on 4 vCPUs (AMD EPYC, Intel Xeon).", "ωB97X-D3(BJ) relaxations and vibrations, and single points in four functionals, in PySCF (8 atoms): 3,676 s on 16 vCPUs (Intel Xeon).", "ωB97X-D3(BJ) relaxations and vibrations, and single points in four functionals, in PySCF, 2 runs (2 to 5 atoms): 8 to 66 s each on 4 vCPUs (AMD EPYC).", "ωB97X-D3(BJ) relaxations and vibrations, and single points in four functionals, in PySCF (11 atoms): 3,141 s on 8 vCPUs (Intel Xeon).", "search for a reaction's path, with the learned potential OrbMol-v2, 2 runs (13 atoms): 357 to 678 s each on 16 vCPUs (AMD EPYC).", "ωB97X-D3(BJ) saddle search and vibrations, and single points in four functionals, in PySCF, 2 runs (13 atoms): 3,705 to 5,024 s each on 16 vCPUs (AMD EPYC).", "ωB97X-D3(BJ) relaxation of a complex, its vibrations, and single points in four functionals, in PySCF (13 atoms): 1,851 s on 16 vCPUs (Intel Xeon).", "CCSD(T) in a triple-zeta basis, and MP2 in that and a quadruple-zeta one, in PySCF, 3 runs (11 to 13 atoms): 3,716 to 9,195 s each on 32 vCPUs (AMD EPYC).", "CCSD(T) in a triple-zeta basis, and MP2 in that and a quadruple-zeta one, in PySCF (8 atoms): 1,254 s on 16 vCPUs (AMD EPYC).", "CCSD(T) in a triple-zeta basis, and MP2 in that and a quadruple-zeta one, in PySCF, 2 runs (2 to 5 atoms): 4 to 63 s each on 4 vCPUs (AMD EPYC)."]}